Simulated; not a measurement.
{"material": "P6₃/mmc CuScO₂(10-10) on P6₃/mmc BN(0001)", "family": "junctions of semiconductors and insulators", "design": {"substrate": "BN", "film": "CuScO2", "fit": 1}, "method": "One abrupt interface between two stoichiometric slabs in vacuum, at 0 K, with the film strained to the substrate. Each crystal was relaxed beforehand in r²SCAN+rVV10 in VASP. The learned potential PET-MAD ranked its faces and endings, and with D3 chose the arrangement, and but for a ferromagnet set the film's thinning and inner displacements and each slab's far face, which DFT holds as they are. r²SCAN+rVV10 in our DFT code (PAW, 480 eV, dipole correction) relaxed up to 6 Å on each side of the interface, and the same atoms of each slab alone, for up to three pairs of endings. The values are those of the pair with the highest work of separation less what its two cuts cost in the potential. Band edges are those of the unstrained bulk crystals in HSE06, plus any spin–orbit shift from r²SCAN in VASP, lined up by the atoms' potentials in each slab's middle, and followed to the interface along any field there.", "check_against_measurements": {"summary": "The valence offsets were compared with published measurements on 103 pairs, whatever face was measured, and the conduction offsets on 40, many of them derived from measured gaps. They were 0.91 and 0.93 eV off (root mean square). Half of the valence offsets were within 0.38 eV, but 19 missed by over 1 eV, and the worst by 3.9 eV. Sorted afterwards, those with a face that is said to be made neutral by a partly filled plane, or with a warning of a field, did no better than predicting no change, and those with a gap of over 6 eV were about 1.2 eV off. The work and the dipole are unchecked. About a fifth of the library was added after this comparison: most of its magnets, ordered alloys and semimetals, every crystal of over 24 atoms, and those with Pr, Nd or a noble gas.", "properties": {"valence offset": {"bar": "missed, with a mean error in a change of 0.92 eV, against a bar of 0.35 and 1.76 for predicting no change", "least_change_taken_as_resolved": "0.95 eV"}, "conduction offset": {"bar": "missed, with a mean error in a change of 0.70 eV, against a bar of 0.35 and 1.42 for predicting no change", "least_change_taken_as_resolved": "0.95 eV"}}}, "warnings": ["Nothing tests whether the two crystals would react, or whether this interface could be grown. Other faces, endings or oxygen contents can give very different values."], "substrate": {"formula": "BN", "space_group": "P6_3/mmc", "lattice_lengths_A": [2.502, 2.502, 6.471], "face": "(0001)", "cells_in_the_ending": 1, "outer_planes_before_relaxing": "BN, BN at 3.2 Å", "hse06_gap_eV": 5.52, "spin_orbit_coupling_included": false, "bare_ionisation_energy_eV": 6.59, "bare_electron_affinity_eV": 1.07}, "film": {"formula": "CuScO2", "space_group": "P6_3/mmc", "lattice_lengths_A": [3.212, 3.212, 11.378], "face": "(10-10)", "cells_in_the_ending": 1, "outer_planes_before_relaxing": "CuO₂, Sc₂ at 0.9 Å, CuO₂ at 1.9 Å, CuO₂ at 2.8 Å", "hse06_gap_eV": 3.65, "spin_orbit_coupling_included": true, "bare_ionisation_energy_eV": 5.61, "bare_electron_affinity_eV": 1.96}, "fit": "2 cells of CuScO₂(10-10) on 14 of BN(0001), with [1-210] along [5-4-10], in 75.9 Å² and 280 atoms; the film is strained by +3.0% and +0.8% in the plane and −1.2% along its normal", "values": {"valence_offset_eV": 1.21, "conduction_offset_eV": -0.65, "work_of_separation_J_per_m2": 0.32, "shortest_distance_across_A": 2.98, "interface_dipole_eV": 0.24, "alignment": "straddling (type I), with the lower conduction edge in CuScO₂ and the higher valence edge in CuScO₂"}, "standard_errors": {}, "definitions": {"valence_offset_eV": "The film's valence edge less the substrate's.", "conduction_offset_eV": "The film's conduction edge less the substrate's.", "work_of_separation_J_per_m2": "The energy to part the interface into two relaxed slabs, with the film still strained.", "shortest_distance_across_A": "The shortest distance between an atom of the substrate and one of the film.", "interface_dipole_eV": "How far joining raises the film's levels against the substrate's, from where a common vacuum level puts them."}, "search": ["the learned potential PET-MAD, with D3's dispersion, relaxed 32 placings, and has a work of separation of 0.34 J/m² for this one", "BN ends, before relaxing and in one cell of its face, in BN, BN at 3.2 Å", "CuScO₂ ends, before relaxing and in one cell of its face, in CuO₂, Sc₂ at 0.9 Å, CuO₂ at 1.9 Å, CuO₂ at 2.8 Å"], "other_endings": [], "bonding": "shortest distance across 2.98 Å (O–B, the film's atom first); contacts within 1.17 times their covalent radii and 0.7 Å of both atoms' shortest: none", "structure": {"cell_A": [[-1.251, 6.501, 0.0], [-11.26, -2.167, 0.0], [0.0, 0.0, 51.2]], "symbols": "B N B N B N B N B N B N B N B N B N B N B N B N B N B N B N B N B N B N B N B N B N B N B N B N B N B N B N B N B N B N B N B N B N B N B N B N B N B N B N B N B N B N B N B N B N B N B N B N B N B N B N B N B N B N B N B N B N B N B N B N B N B N B N B N B N B N B N B N B N B N B N B N B N B N B N B N B N B N B N B N B N B N B N B N Cu O O Sc Sc Cu O O Cu O O Sc Sc Cu O O Cu O O Sc Sc Cu O O Cu O O Sc Sc Cu O O Cu O O Sc Sc Cu O O Cu O O Sc Sc Cu O O Cu O O Sc Sc Cu O O Cu O O Sc Sc Cu O O Cu O O Sc Sc Cu O O Cu O O Sc Sc Cu O O Cu O O Sc Sc Cu O O Cu O O Sc Sc Cu O O Cu O O Sc Sc Cu O O Cu O O Sc Sc Cu O O", "substrate_atoms": 168, "positions_from_the_learned_potential_A": [[-9.99, 1.44, 6.85], [-8.74, 0.72, 6.85], [-8.77, 0.71, 10.18], [-10.02, 1.44, 10.18], [-10.01, 1.44, 13.55], [-8.76, 0.72, 13.55], [-8.76, 0.72, 16.78], [-10.01, 1.44, 16.78], [-10.01, 1.45, 20.15], [-8.76, 0.72, 20.15], [-8.77, 0.72, 23.53], [-10.03, 1.44, 23.53], [-11.24, 3.61, 6.85], [-9.99, 2.89, 6.85], [-10.02, 2.88, 10.18], [-11.27, 3.6, 10.18], [-11.26, 3.61, 13.55], [-10.01, 2.89, 13.55], [-10.01, 2.89, 16.78], [-11.26, 3.61, 16.78], [-11.26, 3.61, 20.14], [-10.01, 2.89, 20.15], [-10.03, 2.89, 23.54], [-11.28, 3.61, 23.53], [-7.49, 1.44, 6.85], [-6.24, 0.72, 6.85], [-6.27, 0.71, 10.18], [-7.52, 1.44, 10.18], [-7.51, 1.44, 13.55], [-6.26, 0.72, 13.55], [-6.26, 0.72, 16.78], [-7.51, 1.44, 16.78], [-7.5, 1.45, 20.14], [-6.25, 0.72, 20.13], [-6.27, 0.72, 23.44], [-7.52, 1.44, 23.49], [-8.74, 3.61, 6.85], [-7.49, 2.89, 6.85], [-7.52, 2.88, 10.18], [-8.77, 3.6, 10.18], [-8.76, 3.61, 13.55], [-7.51, 2.89, 13.55], [-7.51, 2.89, 16.78], [-8.76, 3.61, 16.78], [-8.75, 3.61, 20.15], [-7.5, 2.89, 20.14], [-7.52, 2.89, 23.49], [-8.77, 3.61, 23.55], [-8.74, -0.72, 6.85], [-8.74, 5.06, 6.85], [-8.77, 5.05, 10.18], [-8.77, -0.73, 10.18], [-8.76, -0.72, 13.55], [-7.51, -1.44, 13.55], [-7.51, -1.44, 16.78], [-8.76, -0.72, 16.78], [-8.76, -0.72, 20.15], [-7.5, -1.44, 20.14], [-7.52, -1.44, 23.51], [-8.78, -0.73, 23.54], [-4.99, 1.44, 6.85], [-3.74, 0.72, 6.85], [-3.76, 0.71, 10.18], [-5.01, 1.44, 10.18], [-5.0, 1.44, 13.55], [-3.75, 0.72, 13.55], [-3.75, 0.72, 16.78], [-5.0, 1.44, 16.78], [-5.0, 1.44, 20.13], [-3.75, 0.72, 20.12], [-3.77, 0.72, 23.4], [-5.02, 1.44, 23.39], [-6.24, 3.61, 6.85], [-4.99, 2.89, 6.85], [-5.01, 2.88, 10.18], [-6.27, 3.6, 10.18], [-6.26, 3.61, 13.55], [-5.0, 2.89, 13.55], [-5.0, 2.89, 16.78], [-6.26, 3.61, 16.78], [-6.25, 3.61, 20.13], [-5.0, 2.89, 20.13], [-5.02, 2.88, 23.42], [-6.27, 3.61, 23.44], [-6.24, -0.72, 6.85], [-6.24, 5.06, 6.85], [-6.27, 5.05, 10.18], [-6.27, -0.73, 10.18], [-6.26, -0.72, 13.55], [-6.26, 5.06, 13.55], [-6.26, 5.06, 16.78], [-6.26, -0.72, 16.78], [-6.25, -0.72, 20.14], [-6.25, 5.06, 20.13], [-6.27, 5.06, 23.44], [-6.27, -0.72, 23.44], [-2.49, 1.44, 6.85], [-1.23, 0.72, 6.85], [-1.26, 0.71, 10.18], [-2.51, 1.44, 10.18], [-2.5, 1.44, 13.55], [-1.25, 0.72, 13.55], [-1.25, 0.72, 16.78], [-2.5, 1.44, 16.78], [-2.5, 1.44, 20.13], [-1.25, 0.72, 20.13], [-1.27, 0.71, 23.44], [-2.52, 1.44, 23.41], [-3.74, 3.61, 6.85], [-2.49, 2.89, 6.85], [-2.51, 2.88, 10.18], [-3.76, 3.6, 10.18], [-3.75, 3.61, 13.55], [-2.5, 2.89, 13.55], [-2.5, 2.89, 16.78], [-3.75, 3.61, 16.78], [-3.75, 3.61, 20.13], [-2.5, 2.89, 20.13], [-2.52, 2.88, 23.43], [-3.77, 3.61, 23.41], [-4.99, 5.78, 6.85], [-3.74, 5.06, 6.85], [-3.76, 5.05, 10.18], [-5.01, 5.77, 10.18], [-5.0, 5.78, 13.55], [-3.75, 5.06, 13.55], [-3.75, 5.06, 16.78], [-5.0, 5.78, 16.78], [-5.0, 5.78, 20.13], [-3.75, 5.06, 20.13], [-3.77, 5.05, 23.39], [-5.02, 5.77, 23.39], [-11.24, -0.72, 6.85], [-9.99, -1.44, 6.85], [-10.02, -1.45, 10.18], [-11.27, -0.73, 10.18], [-11.26, -0.72, 13.55], [-10.01, -1.44, 13.55], [-10.01, -1.44, 16.78], [-11.26, -0.72, 16.78], [-11.26, -0.72, 20.14], [-10.01, -1.44, 20.15], [-10.03, -1.45, 23.54], [-11.28, -0.73, 23.53], [-1.23, 3.61, 6.85], [-11.24, 0.72, 6.85], [-11.27, 0.71, 10.18], [-1.26, 3.6, 10.18], [-1.25, 3.61, 13.55], [-11.26, 0.72, 13.55], [-11.26, 0.72, 16.78], [-1.25, 3.61, 16.78], [-1.25, 3.61, 20.14], [-11.26, 0.72, 20.14], [-11.28, 0.72, 23.5], [-1.27, 3.61, 23.44], [-2.49, 5.78, 6.85], [-1.23, 5.06, 6.85], [-1.26, 5.05, 10.18], [-2.51, 5.77, 10.18], [-2.5, 5.78, 13.55], [-1.25, 5.06, 13.55], [-1.25, 5.06, 16.78], [-2.5, 5.78, 16.78], [-2.5, 5.78, 20.14], [-1.25, 5.06, 20.14], [-1.27, 5.05, 23.44], [-2.52, 5.78, 23.37], [-9.62, 1.43, 44.29], [-11.4, 1.09, 44.34], [-7.83, 1.78, 44.35], [-0.64, 1.47, 43.54], [-6.7, 0.31, 43.54], [-3.99, 2.51, 42.55], [-2.19, 2.86, 42.7], [-5.79, 2.16, 42.7], [-9.3, -0.19, 41.69], [-11.12, -0.54, 41.68], [-7.49, 0.15, 41.69], [-1.23, 3.05, 40.84], [-6.74, 1.98, 40.84], [-3.68, 0.89, 39.95], [-1.88, 1.24, 39.93], [-5.47, 0.54, 39.93], [-9.62, 1.44, 39.02], [-11.43, 1.09, 39.02], [-7.81, 1.78, 39.02], [-0.86, 1.43, 38.11], [-6.49, 0.35, 38.11], [-3.99, 2.52, 37.2], [-2.18, 2.86, 37.21], [-5.8, 2.17, 37.21], [-9.31, -0.19, 36.28], [-11.12, -0.54, 36.27], [-7.5, 0.15, 36.27], [-1.17, 3.06, 35.37], [-6.8, 1.97, 35.37], [-4.3, 4.15, 34.46], [-2.5, 4.48, 34.46], [-6.11, 3.79, 34.46], [-9.62, 1.44, 33.53], [-11.43, 1.09, 33.52], [-7.81, 1.78, 33.52], [-0.86, 1.43, 32.62], [-6.49, 0.35, 32.62], [-3.99, 2.52, 31.71], [-2.18, 2.86, 31.71], [-5.8, 2.17, 31.71], [-9.31, -0.2, 30.77], [-11.1, -0.54, 30.8], [-7.51, 0.15, 30.8], [-1.11, 3.07, 29.9], [-6.87, 1.96, 29.9], [-4.3, 4.14, 29.07], [-2.49, 4.49, 29.03], [-6.11, 3.79, 29.04], [-9.62, 1.43, 28.18], [-11.42, 1.08, 28.03], [-7.81, 1.78, 28.03], [-1.07, 1.39, 27.2], [-6.28, 0.39, 27.2], [-3.99, 2.52, 26.43], [-2.2, 2.86, 26.37], [-5.77, 2.17, 26.38], [-10.24, 4.68, 44.29], [-12.03, 4.34, 44.34], [-8.46, 5.03, 44.35], [-1.27, 4.72, 43.54], [-7.33, 3.56, 43.54], [-4.61, 5.76, 42.55], [-2.81, 6.11, 42.7], [-6.41, 5.41, 42.7], [-9.93, 3.06, 41.69], [-11.74, 2.71, 41.68], [-8.12, 3.4, 41.69], [-1.86, 6.3, 40.84], [-7.37, 5.23, 40.84], [-4.3, 4.14, 39.95], [-2.51, 4.49, 39.93], [-6.1, 3.79, 39.93], [-10.25, 4.69, 39.02], [-12.05, 4.34, 39.02], [-8.44, 5.03, 39.02], [-1.49, 4.68, 38.11], [-7.12, 3.6, 38.11], [-4.62, 5.77, 37.2], [-2.81, 6.11, 37.21], [-6.42, 5.42, 37.21], [-9.93, 3.06, 36.28], [-11.74, 2.71, 36.27], [-8.12, 3.4, 36.27], [-1.8, 6.31, 35.37], [-7.43, 5.22, 35.37], [-3.68, 0.89, 34.46], [-1.87, 1.23, 34.46], [-5.48, 0.54, 34.46], [-10.25, 4.69, 33.53], [-12.05, 4.34, 33.52], [-8.44, 5.03, 33.52], [-1.49, 4.68, 32.62], [-7.12, 3.6, 32.62], [-4.62, 5.77, 31.71], [-2.81, 6.11, 31.71], [-6.42, 5.42, 31.71], [-9.93, 3.05, 30.77], [-11.73, 2.71, 30.8], [-8.14, 3.4, 30.8], [-1.74, 6.32, 29.9], [-7.49, 5.21, 29.9], [-3.68, 0.89, 29.08], [-1.87, 1.24, 29.04], [-5.49, 0.54, 29.04], [-10.24, 4.68, 28.18], [-12.05, 4.33, 28.03], [-8.44, 5.03, 28.03], [-1.69, 4.64, 27.19], [-6.91, 3.64, 27.2], [-4.61, 5.77, 26.4], [-2.82, 6.11, 26.37], [-6.4, 5.42, 26.37]], "relaxed_positions_A": [[-9.99, 1.44, 6.85], [-8.74, 0.72, 6.85], [-8.77, 0.71, 10.18], [-10.02, 1.44, 10.18], [-10.01, 1.44, 13.55], [-8.76, 0.72, 13.55], [-8.76, 0.72, 16.78], [-10.01, 1.44, 16.78], [-10.01, 1.44, 20.14], [-8.76, 0.72, 20.14], [-8.77, 0.72, 23.52], [-10.02, 1.44, 23.53], [-11.24, 3.61, 6.85], [-9.99, 2.89, 6.85], [-10.02, 2.88, 10.18], [-11.27, 3.6, 10.18], [-11.26, 3.61, 13.55], [-10.01, 2.89, 13.55], [-10.01, 2.89, 16.78], [-11.26, 3.61, 16.78], [-11.26, 3.61, 20.14], [-10.01, 2.89, 20.14], [-10.02, 2.89, 23.53], [-11.28, 3.61, 23.52], [-7.49, 1.44, 6.85], [-6.24, 0.72, 6.85], [-6.27, 0.71, 10.18], [-7.52, 1.44, 10.18], [-7.51, 1.44, 13.55], [-6.26, 0.72, 13.55], [-6.26, 0.72, 16.78], [-7.51, 1.44, 16.78], [-7.5, 1.44, 20.13], [-6.25, 0.72, 20.12], [-6.27, 0.72, 23.42], [-7.52, 1.44, 23.49], [-8.74, 3.61, 6.85], [-7.49, 2.89, 6.85], [-7.52, 2.88, 10.18], [-8.77, 3.6, 10.18], [-8.76, 3.61, 13.55], [-7.51, 2.89, 13.55], [-7.51, 2.89, 16.78], [-8.76, 3.61, 16.78], [-8.76, 3.61, 20.14], [-7.5, 2.89, 20.13], [-7.52, 2.89, 23.48], [-8.77, 3.61, 23.54], [-8.74, -0.72, 6.85], [-8.74, 5.06, 6.85], [-8.77, 5.05, 10.18], [-8.77, -0.73, 10.18], [-8.76, -0.72, 13.55], [-7.51, -1.44, 13.55], [-7.51, -1.44, 16.78], [-8.76, -0.72, 16.78], [-8.76, -0.72, 20.14], [-7.5, -1.45, 20.14], [-7.52, -1.44, 23.5], [-8.77, -0.72, 23.54], [-4.99, 1.44, 6.85], [-3.74, 0.72, 6.85], [-3.76, 0.71, 10.18], [-5.01, 1.44, 10.18], [-5.0, 1.44, 13.55], [-3.75, 0.72, 13.55], [-3.75, 0.72, 16.78], [-5.0, 1.44, 16.78], [-5.0, 1.44, 20.11], [-3.75, 0.72, 20.11], [-3.77, 0.72, 23.37], [-5.02, 1.44, 23.37], [-6.24, 3.61, 6.85], [-4.99, 2.89, 6.85], [-5.01, 2.88, 10.18], [-6.27, 3.6, 10.18], [-6.26, 3.61, 13.55], [-5.0, 2.89, 13.55], [-5.0, 2.89, 16.78], [-6.26, 3.61, 16.78], [-6.25, 3.61, 20.12], [-5.0, 2.89, 20.11], [-5.02, 2.89, 23.4], [-6.27, 3.61, 23.43], [-6.24, -0.72, 6.85], [-6.24, 5.06, 6.85], [-6.27, 5.05, 10.18], [-6.27, -0.73, 10.18], [-6.26, -0.72, 13.55], [-6.26, 5.06, 13.55], [-6.26, 5.06, 16.78], [-6.26, -0.72, 16.78], [-6.25, -0.72, 20.12], [-6.25, 5.06, 20.11], [-6.27, 5.06, 23.42], [-6.27, -0.72, 23.43], [-2.49, 1.44, 6.85], [-1.23, 0.72, 6.85], [-1.26, 0.71, 10.18], [-2.51, 1.44, 10.18], [-2.5, 1.44, 13.55], [-1.25, 0.72, 13.55], [-1.25, 0.72, 16.78], [-2.5, 1.44, 16.78], [-2.5, 1.44, 20.11], [-1.25, 0.72, 20.12], [-1.27, 0.72, 23.43], [-2.52, 1.44, 23.39], [-3.74, 3.61, 6.85], [-2.49, 2.89, 6.85], [-2.51, 2.88, 10.18], [-3.76, 3.6, 10.18], [-3.75, 3.61, 13.55], [-2.5, 2.89, 13.55], [-2.5, 2.89, 16.78], [-3.75, 3.61, 16.78], [-3.75, 3.61, 20.11], [-2.5, 2.89, 20.11], [-2.52, 2.89, 23.42], [-3.77, 3.61, 23.39], [-4.99, 5.78, 6.85], [-3.74, 5.06, 6.85], [-3.76, 5.05, 10.18], [-5.01, 5.77, 10.18], [-5.0, 5.78, 13.55], [-3.75, 5.06, 13.55], [-3.75, 5.06, 16.78], [-5.0, 5.78, 16.78], [-5.0, 5.78, 20.11], [-3.75, 5.06, 20.1], [-3.77, 5.05, 23.37], [-5.02, 5.78, 23.37], [-11.24, -0.72, 6.85], [-9.99, -1.44, 6.85], [-10.02, -1.45, 10.18], [-11.27, -0.73, 10.18], [-11.26, -0.72, 13.55], [-10.01, -1.44, 13.55], [-10.01, -1.44, 16.78], [-11.26, -0.72, 16.78], [-11.26, -0.72, 20.13], [-10.01, -1.45, 20.14], [-10.03, -1.45, 23.53], [-11.28, -0.72, 23.53], [-1.23, 3.61, 6.85], [-11.24, 0.72, 6.85], [-11.27, 0.71, 10.18], [-1.26, 3.6, 10.18], [-1.25, 3.61, 13.55], [-11.26, 0.72, 13.55], [-11.26, 0.72, 16.78], [-1.25, 3.61, 16.78], [-1.25, 3.61, 20.12], [-11.26, 0.72, 20.13], [-11.28, 0.72, 23.5], [-1.26, 3.61, 23.43], [-2.49, 5.78, 6.85], [-1.23, 5.06, 6.85], [-1.26, 5.05, 10.18], [-2.51, 5.77, 10.18], [-2.5, 5.78, 13.55], [-1.25, 5.06, 13.55], [-1.25, 5.06, 16.78], [-2.5, 5.78, 16.78], [-2.5, 5.78, 20.12], [-1.25, 5.06, 20.12], [-1.27, 5.06, 23.42], [-2.51, 5.78, 23.35], [-9.61, 1.43, 44.27], [-11.4, 1.09, 44.33], [-7.83, 1.78, 44.33], [-0.64, 1.47, 43.52], [-6.7, 0.31, 43.52], [-3.99, 2.51, 42.54], [-2.19, 2.86, 42.68], [-5.79, 2.16, 42.68], [-9.3, -0.2, 41.68], [-11.12, -0.54, 41.67], [-7.49, 0.15, 41.67], [-1.23, 3.05, 40.82], [-6.74, 1.98, 40.82], [-3.67, 0.89, 39.94], [-1.88, 1.24, 39.91], [-5.47, 0.54, 39.91], [-9.62, 1.44, 39.01], [-11.43, 1.09, 39.0], [-7.81, 1.77, 39.0], [-0.86, 1.43, 38.1], [-6.49, 0.35, 38.1], [-3.99, 2.52, 37.19], [-2.18, 2.86, 37.19], [-5.8, 2.17, 37.19], [-9.31, -0.19, 36.26], [-11.11, -0.54, 36.26], [-7.5, 0.15, 36.26], [-1.17, 3.06, 35.35], [-6.8, 1.97, 35.35], [-4.3, 4.14, 34.44], [-2.49, 4.48, 34.44], [-6.11, 3.79, 34.44], [-9.62, 1.44, 33.51], [-11.43, 1.09, 33.51], [-7.81, 1.77, 33.51], [-0.86, 1.43, 32.6], [-6.49, 0.35, 32.6], [-3.99, 2.52, 31.69], [-2.18, 2.86, 31.7], [-5.8, 2.17, 31.7], [-9.31, -0.19, 30.76], [-11.1, -0.54, 30.78], [-7.51, 0.15, 30.78], [-1.11, 3.07, 29.87], [-6.87, 1.96, 29.87], [-4.3, 4.14, 29.0], [-2.49, 4.49, 29.02], [-6.11, 3.79, 29.03], [-9.62, 1.43, 28.14], [-11.42, 1.09, 28.01], [-7.82, 1.78, 28.01], [-1.06, 1.39, 27.17], [-6.28, 0.38, 27.18], [-3.99, 2.51, 26.45], [-2.2, 2.86, 26.38], [-5.77, 2.17, 26.39], [-10.24, 4.68, 44.27], [-12.03, 4.34, 44.33], [-8.45, 5.03, 44.33], [-1.27, 4.72, 43.52], [-7.32, 3.56, 43.52], [-4.61, 5.76, 42.54], [-2.81, 6.11, 42.68], [-6.41, 5.41, 42.68], [-9.93, 3.06, 41.68], [-11.74, 2.71, 41.67], [-8.12, 3.4, 41.67], [-1.86, 6.3, 40.82], [-7.36, 5.23, 40.82], [-4.3, 4.14, 39.94], [-2.5, 4.49, 39.91], [-6.1, 3.79, 39.91], [-10.24, 4.69, 39.01], [-12.05, 4.34, 39.0], [-8.43, 5.03, 39.0], [-1.48, 4.68, 38.1], [-7.11, 3.6, 38.1], [-4.61, 5.77, 37.19], [-2.81, 6.11, 37.19], [-6.42, 5.42, 37.19], [-9.93, 3.06, 36.26], [-11.74, 2.71, 36.26], [-8.12, 3.4, 36.26], [-1.8, 6.31, 35.35], [-7.43, 5.22, 35.35], [-3.68, 0.89, 34.44], [-1.87, 1.23, 34.44], [-5.48, 0.54, 34.44], [-10.24, 4.69, 33.51], [-12.05, 4.34, 33.51], [-8.43, 5.03, 33.51], [-1.48, 4.68, 32.6], [-7.11, 3.6, 32.6], [-4.61, 5.77, 31.69], [-2.81, 6.11, 31.7], [-6.42, 5.42, 31.7], [-9.93, 3.06, 30.76], [-11.72, 2.71, 30.78], [-8.14, 3.4, 30.78], [-1.74, 6.32, 29.87], [-7.49, 5.21, 29.87], [-3.67, 0.89, 29.01], [-1.86, 1.24, 29.02], [-5.48, 0.54, 29.03], [-10.24, 4.68, 28.14], [-12.04, 4.34, 28.01], [-8.45, 5.03, 28.01], [-1.69, 4.64, 27.17], [-6.91, 3.64, 27.17], [-4.61, 5.77, 26.44], [-2.83, 6.11, 26.38], [-6.4, 5.42, 26.38]], "largest_force_eV_per_A": 0.061}, "run_times": ["structure search with the learned potential PET-MAD and D3 (280 atoms): 1,047 s on 16 vCPUs (AMD EPYC).", "r²SCAN+rVV10 potentials and edges of a bulk crystal in our DFT code, 2 runs (4 to 8 atoms): 3 to 4 s each on 16 vCPUs (AMD EPYC).", "HSE06 band edges of a bulk crystal in our DFT code, 2 runs (4 to 8 atoms): 4 to 6 s each on 16 vCPUs (AMD EPYC).", "r²SCAN+rVV10 relaxation of a slab in our DFT code, 3 runs (112 to 280 atoms): 110 to 688 s each on 16 vCPUs (AMD EPYC).", "r²SCAN+rVV10 single point of a slab in our DFT code, 3 runs (112 to 280 atoms): 53 to 436 s each on 16 vCPUs (AMD EPYC, Intel Xeon)."]}